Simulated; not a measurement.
{"material": "amorphous Ge₂₉Sb₂₄Te₄₇", "family": "chalcogenide glasses", "design": {"Ge": 29, "As": 0, "Sb": 24, "Si": 0, "Ga": 0, "chalcogens": {"Te": 100}}, "nominal_atomic_percent": {"Ge": 29, "Sb": 24, "Te": 47.0}, "method": "One small cell of this glass, which a learned potential quenched from the melt. r²SCAN-D3 in the DFT code relaxed the atoms without spin, in a cell whose volume the potential had set, and HSE06 was run on the result. A gap lies between a cell's highest filled and lowest empty levels at Γ. The gap without tail states leaves about four orbitals per hundred atoms out of each band. The formation energy is from the elements' crystals, with no correction. The quench is many orders of magnitude faster than any real melt's, and the glass has no hydrogen or pores, so a deposited film may be denser or lighter. This composition may crystallise or unmix when it is really melted. In tests r²SCAN-D3 lowered the potential's resting cells by 20 to 75 meV/atom, so the potential's structures are approximate.", "check_against_measurements": "None of these values has been checked against measurements.", "atoms_in_the_cell": {"Ge": 24, "Sb": 20, "Te": 39}, "shows_crystalline_order": false, "formation_energy_ev_per_atom": 0.049, "r2scan_gap_ev": 0.223, "r2scan_gap_without_tail_states_ev": 0.85, "hse06_gap_ev": 0.408, "hse06_gap_without_tail_states_ev": 1.085, "relaxation": {"converged": true, "steps": 9, "energy_change_ev": -2.072, "largest_force_left_ev_per_angstrom": 0.052}, "structure_from_the_learned_potential": {"cubic_cell_side_angstrom": 13.84, "positions_angstrom": {"Ge": [[7.91, 9.609, 10.914], [0.361, 3.975, 4.893], [2.57, 6.893, 8.204], [12.976, 11.681, 2.135], [1.265, 12.701, 9.656], [10.487, 3.828, 7.238], [3.764, 13.04, 10.363], [7.159, 13.255, 10.081], [7.568, 0.508, 12.372], [13.556, 9.116, 9.833], [4.057, 5.749, 4.985], [4.918, 2.126, 1.553], [5.864, 8.974, 5.344], [2.787, 3.836, 4.097], [12.578, 3.583, 1.511], [11.216, 5.457, 13.574], [3.044, 3.698, 1.681], [7.658, 7.347, 12.209], [8.945, 12.628, 8.313], [0.987, 3.255, 0.432], [8.912, 3.906, 10.739], [6.756, 2.75, 5.073], [7.863, 12.678, 0.435], [3.864, 13.758, 12.734]], "Sb": [[8.563, 6.253, 5.093], [8.36, 10.109, 5.158], [5.448, 8.396, 13.364], [12.257, 1.74, 10.71], [4.474, 5.739, 0.44], [7.541, 0.289, 4.106], [1.027, 10.659, 6.233], [1.29, 0.667, 13.527], [3.855, 7.844, 11.02], [5.723, 5.117, 7.008], [2.582, 10.535, 2.264], [12.494, 0.384, 6.782], [3.598, 5.004, 11.57], [9.644, 0.348, 1.986], [4.862, 13.748, 3.032], [12.616, 11.17, 13.323], [9.702, 8.912, 1.277], [12.482, 7.232, 6.538], [12.272, 9.962, 7.503], [1.259, 8.083, 12.377]], "Te": [[2.101, 9.94, 8.807], [1.343, 13.144, 2.641], [0.744, 4.847, 12.152], [5.633, 11.026, 10.335], [5.399, 2.085, 12.766], [6.875, 3.532, 2.514], [4.068, 1.796, 5.22], [1.269, 1.574, 10.694], [7.334, 10.418, 2.518], [2.004, 7.294, 5.596], [5.568, 7.186, 3.414], [5.095, 12.0, 0.397], [11.991, 13.044, 9.412], [9.283, 11.157, 12.58], [13.345, 5.636, 2.976], [6.941, 12.409, 6.371], [2.285, 7.317, 1.114], [12.315, 7.905, 0.137], [5.224, 0.891, 9.048], [3.339, 4.221, 8.226], [10.911, 12.301, 3.624], [0.048, 9.458, 3.22], [12.224, 0.227, 13.407], [6.76, 5.388, 10.692], [10.917, 5.55, 10.903], [9.893, 6.422, 7.706], [10.524, 8.004, 3.945], [13.149, 1.88, 3.626], [3.979, 10.831, 4.851], [1.407, 13.489, 7.022], [8.781, 2.372, 8.589], [9.144, 9.923, 8.581], [12.97, 3.027, 7.806], [8.728, 6.267, 0.693], [13.794, 6.493, 9.053], [9.292, 2.432, 12.855], [1.579, 10.968, 12.86], [9.916, 3.765, 4.679], [5.65, 7.895, 7.756]]}}, "structure_relaxed_by_dft": {"cubic_cell_side_angstrom": 13.84, "positions_angstrom": {"Ge": [[7.501, 9.603, 10.842], [0.19, 4.013, 4.865], [2.374, 7.185, 8.253], [13.196, 11.651, 2.088], [1.217, 12.808, 9.637], [10.378, 3.944, 7.346], [3.733, 13.228, 10.124], [7.246, 13.42, 9.712], [7.63, 0.358, 12.124], [13.132, 9.521, 9.614], [3.928, 5.765, 5.005], [5.233, 2.091, 1.483], [5.815, 8.893, 5.41], [2.685, 3.836, 4.06], [12.734, 3.149, 1.587], [11.188, 5.438, 0.022], [3.358, 3.711, 1.703], [7.828, 7.419, 12.273], [9.091, 12.782, 8.034], [1.239, 3.15, 0.525], [8.8, 3.989, 10.727], [7.169, 2.882, 4.899], [7.918, 12.635, 0.215], [3.988, 13.638, 12.579]], "Sb": [[8.782, 6.015, 4.799], [8.316, 9.999, 5.305], [5.487, 8.369, 13.36], [12.336, 1.86, 11.146], [4.476, 5.699, 0.278], [7.604, 0.251, 4.1], [1.057, 10.501, 6.184], [1.546, 0.513, 13.513], [3.835, 7.728, 11.072], [5.295, 5.046, 7.18], [2.812, 10.387, 2.365], [12.207, 0.511, 7.264], [3.577, 4.821, 11.461], [9.731, 0.237, 1.821], [4.916, 13.802, 3.07], [12.647, 11.107, 13.333], [9.852, 9.071, 1.446], [12.536, 7.134, 6.556], [12.148, 9.922, 7.02], [1.258, 7.892, 12.525]], "Te": [[1.935, 10.01, 8.877], [1.579, 13.038, 2.703], [0.78, 4.745, 12.275], [5.578, 11.31, 9.69], [5.502, 1.968, 12.641], [7.44, 3.253, 2.208], [4.336, 2.0, 5.11], [1.389, 1.551, 10.732], [7.41, 10.411, 2.643], [1.785, 7.404, 5.593], [5.485, 7.182, 3.469], [5.257, 11.92, 0.268], [11.751, 13.257, 9.895], [9.16, 10.79, 12.648], [13.131, 5.518, 2.792], [6.944, 12.453, 6.322], [2.265, 7.17, 1.205], [12.181, 8.003, 13.685], [5.268, 1.253, 9.059], [2.744, 4.395, 8.192], [11.009, 12.16, 3.448], [0.214, 9.419, 3.141], [12.167, 0.21, 13.723], [6.661, 5.424, 10.85], [10.75, 5.609, 11.041], [9.614, 6.489, 7.607], [10.627, 8.011, 4.088], [13.307, 1.635, 3.776], [3.976, 10.778, 5.037], [1.126, 13.713, 7.05], [8.553, 2.542, 8.521], [9.111, 10.113, 8.693], [12.767, 3.136, 8.278], [8.749, 6.439, 1.021], [13.609, 6.79, 9.178], [9.335, 2.301, 12.623], [1.594, 10.892, 12.896], [10.364, 3.582, 4.745], [5.494, 7.807, 7.816]]}}, "run_times": ["a learned potential's quench at 0.5 K/ps in LAMMPS, 4 melts to a run, 4 runs (400 atoms): 8,919 to 9,056 s each on 4 vCPUs (AMD EPYC).", "a learned potential's quench of 6 small cells in LAMMPS (83 atoms): 230 s on 4 vCPUs (AMD EPYC).", "r²SCAN-D3 relaxation, 6 runs (83 atoms): 94 to 414 s each on 16 vCPUs (AMD EPYC).", "r²SCAN-D3 single point, 6 runs (83 atoms): 10 to 18 s each on 16 vCPUs (AMD EPYC, Intel Xeon).", "HSE06 single point, 6 runs (83 atoms): 29 to 110 s each on 16 vCPUs (AMD EPYC, Intel Xeon)."]}